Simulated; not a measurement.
{"step": "SiCl2N(CH3)2* → SiClN(CH3)2* + Cl*", "face": "PtSi(011)", "method": "r²SCAN+rVV10 single points in two plane-wave PAW programs, our DFT code and VASP 6.6.1 (at 600 eV, mostly on its GW or hard potentials, with real-space projectors and from a rough start in RPBE), on a saddle and the minima on its two sides, as rev-vdW-DF2 made them from a learned potential's path. They share the slab of 96 atoms, the k-mesh and the smearing. Both values are without spin, so that they can be compared. rev-vdW-DF2 found no moment at the saddle, though r²SCAN may have a lower, magnetic state. The minima needn't be the lowest states of the reactants and products, and a star marks what is adsorbed. This tests the programs, and says nothing of the functional's own error.", "bonded": {"before": "N to 1 Si; Si to 1 Pt and 1 Si", "top": "N to 1 Si; Si to 1 Pt and 1 Si; Cl to 1 Si", "after": "N to 1 Si; Si to 2 Pt and 1 Si; Cl to 1 Si"}, "top_above_the_minimum_before_it_eV": {"our DFT code": 0.549, "VASP": 0.559, "difference": "0.010 eV, 1.8% of their mean size"}, "top_above_the_minimum_after_it_eV": {"our DFT code": 0.847, "VASP": 0.856, "difference": "0.009 eV, 1.1% of their mean size"}, "run_times": ["r²SCAN+rVV10 single point on a slab in our DFT code, with a search for lower electronic states, 3 runs (108 atoms): 198 to 351 s each on 16 vCPUs (AMD EPYC, Intel Xeon)."]}